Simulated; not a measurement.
{"title": "Condensation, on hydroxylated monoclinic HfO₂(-111), with 2.3 terminal OH and 2.3 bridging OH per nm²: first BCl₃ binds at O–H and loses Cl as HCl; then H₂O replaces the grafted group's Cl with OH, releasing HCl (twice); and in this step the grafted group loses OH as H₂O to another O–H", "sort": "condensation", "series": [{"series": "on several surfaces: first BCl₃ binds at X–H and loses Cl as HCl; then H₂O replaces the grafted group's Cl with OH, releasing HCl (twice); and in this step the grafted group loses OH as H₂O to another X–H", "what_changes": "the surface", "here": "hydroxylated monoclinic HfO₂(-111), with 2.3 terminal OH and 2.3 bridging OH per nm²"}], "method": "The structures were to be converged with r²SCAN+rVV10 on a slab, in VASP 6.6.1, after any search for them with a learned potential.", "no_result": "No path was searched, since hydroxylated monoclinic HfO₂(-111), with 2.3 terminal OH and 2.3 bridging OH per nm², carrying the product of O–H* + BCl₃ → O–BCl₂* + HCl, and then of O–BCl₂* + H₂O → O–BCl(OH)* + HCl had no such ligand or site within reach. On the prepared surface one Cl had left the B atom, which the equations don't show.", "run_times": ["search for the lowest product with the learned potential PET-MAD and D3(BJ), 2 runs (130 to 131 atoms): 484 to 531 s each on 16 vCPUs (AMD EPYC).", "first guesses at the step's saddles with the learned potential PET-MAD and D3(BJ), 2 runs (130 to 131 atoms): 516 to 574 s each on 16 vCPUs (AMD EPYC, Intel Xeon).", "relaxations with a learned potential, and not DFT, 2 runs (128 to 129 atoms): 36 to 37 s each on one shared H100.", "checks of the proposed structures with the learned potential PET-MAD and D3(BJ), 2 runs (130 to 131 atoms): 46 to 60 s each on 8 vCPUs (AMD EPYC).", "r²SCAN+rVV10 relaxation in VASP, with the learned potential PET-MAD choosing the steps, 9 runs (126 to 129 atoms): 475 to 884 s each on 32 vCPUs (AMD EPYC, Intel Xeon).", "r²SCAN+rVV10 single point in VASP, after a rough start in RPBE, 9 runs (126 to 129 atoms): 366 to 906 s each on 32 vCPUs (AMD EPYC, Intel Xeon).", "r²SCAN+rVV10 relaxation of a molecule in VASP, with the learned potential PET-MAD choosing the steps, 2 runs (3 to 4 atoms): 92 to 182 s each on 8 vCPUs (AMD EPYC, Intel Xeon).", "r²SCAN+rVV10 single point of a molecule in VASP, after a rough start in RPBE, 2 runs (3 to 4 atoms): 86 to 108 s each on 8 vCPUs (AMD EPYC, Intel Xeon)."]}